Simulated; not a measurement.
{"material": "Pm-3m RuAl(110) on F-43m LiAlSi(110)", "family": "metals on semiconductors and insulators", "design": {"substrate": "LiAlSi", "film": "RuAl", "fit": 1}, "method": "One abrupt interface between two stoichiometric slabs in vacuum, at 0 K, with the film strained to the substrate. Indices are on the axes of each space group's standard setting. Each crystal was relaxed beforehand in r²SCAN+rVV10 in VASP. The learned potential PET-MAD ranked its faces and endings, and with D3 chose the arrangement, and but for magnetic metals and some other magnets set the film's thinning and inner displacements and each slab's far face, which DFT holds as they are. r²SCAN+rVV10 in our DFT code (PAW, 480 eV, dipole correction) relaxed up to 6 Å on each side of the interface, and the same atoms of each slab alone, for up to three pairs of endings. The values are those of the pair with the highest work of separation less the cost of its two cuts, which is the potential's less what the bare slabs gain in DFT. Band edges are those of the unstrained bulk crystals in HSE06, plus any spin–orbit shift from r²SCAN in VASP, lined up by the atoms' potentials in each slab's middle, and followed to the interface along any field there.", "check_against_measurements": {"summary": "The barriers were compared with published measurements on 249 pairs, whatever face was measured and with a pair's two barriers related by its measured gap, and were 0.45 eV off for electrons and 0.53 for holes (root mean square), with the largest misses on wide gaps. Their differences between two substrates under one metal beat predicting none, though for electrons only narrowly without the gaps of over 5 eV, but those between two metals on one substrate didn't: they were 0.44 eV off against 0.38, though 70% of those measured at 0.2 eV or more had the right sign. The works were compared with those of 62 pairs, mostly from liquid drops on ceramics or glass and then raised by 28% (the median by which the solid metals' calculated surface energies exceed their liquids' measured surface tensions), and were 0.76 J/m² too high on average, most of all on nitrides, SiC and diamond, and their differences were worse than predicting none (1.04 against 0.54 J/m²). The dipole is unchecked. Where two metals' barriers were calculated to differ by 0.65 eV or more, the measured difference was typically a third of that, so a ranking of metals is the calculation's, and may not hold in real contacts. The 25 electron barriers that were calculated at 0.6 eV or less, with 1.5 eV or more for holes, were 0.5 eV too low on average. About a fifth of the library was added after this comparison: most of its magnets, ordered alloys and semimetals, every crystal of over 24 atoms, and those with Pr, Nd or a noble gas. Eleven electron barriers with those metals, seven of them Cr's, were then 0.77 eV off, or 0.43 without Cr on BN, which was 2.2 eV too low. Three more were stopped unfinished.", "properties": {"electron barrier": {"bar": "missed, with an error in a change of substrate of 0.63 eV, against a bar of 0.40 and 1.31 for predicting no change", "least_change_taken_as_resolved": "0.65 eV"}, "hole barrier": {"bar": "missed, with an error in a change of substrate of 0.80 eV, against a bar of 0.40 and 1.71 for predicting no change", "least_change_taken_as_resolved": "0.8 eV"}}, "failed": {"a barrier's change between two metals on one substrate": "an error of 0.44 eV, against a bar of 0.40 and 0.38 for predicting no change", "work of separation": "an error in a change of 1.04 J/m², against a bar of 0.45 and 0.54 for predicting no change"}}, "known_limit": "Against measurements of liquid metals on crystals with a gap, this method's works of separation did worse than predicting no change. They are those of ideal, clean faces, and can be many times the measured ones, above all on diamond, SiC and nitrides. Our DFT code often warns that a k-mesh, which is shifted off Γ, lacks the crystal's symmetry. For 107 bulk crystals with that warning, the HSE06 gaps were within 0.1 eV of VASP's. Its effect on the slabs is untested.", "warnings": ["Nothing tests how far the two crystals would react in time, or whether this interface could be grown. Other faces, endings or oxygen contents can give very different values."], "substrate": {"formula": "LiAlSi", "space_group": "F-43m", "lattice_lengths_A": [5.909, 5.909, 5.909], "face": "(110)", "cells_in_the_ending": 1, "outer_planes_before_relaxing": "LiAlSi, LiAlSi at 2.1 Å", "on_the_relaxed_bare_face": "each element's outermost atom lies at a depth of 0.0 Å for Li, 0.3 Å for Si and 0.8 Å for Al", "hse06_gap_eV": 0.46, "r2scan_rvv10_gap_without_spin_orbit_coupling_eV": 0.27, "spin_orbit_coupling_included": false, "bare_ionisation_energy_eV": 4.07, "bare_electron_affinity_eV": 3.6}, "film": {"formula": "RuAl", "space_group": "Pm-3m", "lattice_lengths_A": [2.979, 2.979, 2.979], "face": "(110)", "cells_in_the_ending": 1, "outer_planes_before_relaxing": "RuAl, RuAl at 2.1 Å", "on_the_relaxed_bare_face": "each element's outermost atom lies at a depth of 0.0 Å for Ru and 0.0 Å for Al", "note": "The lattice lengths are the unstrained crystal's, and the bare levels the strained film's.", "bare_work_function_eV": 4.83}, "fit": "2 cells of RuAl(110) on 1 of LiAlSi(110), with [1-10] along [1-10], in 24.7 Å² and 57 atoms; the film is strained by −0.8% and −0.8% in the plane and +0.7% along its normal", "values": {"electron_barrier_eV": 0.16, "hole_barrier_eV": 0.31, "work_of_separation_J_per_m2": 3.21, "shortest_distance_across_A": 2.46, "interface_dipole_eV": 1.07}, "standard_errors": {}, "definitions": {"electron_barrier_eV": "The substrate's conduction edge less the Fermi level.", "hole_barrier_eV": "The Fermi level less the substrate's valence edge.", "work_of_separation_J_per_m2": "The energy to part the interface into two relaxed slabs, with the film still strained.", "shortest_distance_across_A": "The shortest distance between an atom of the substrate and one of the film.", "interface_dipole_eV": "How far joining raises the film's levels against the substrate's, from where a common vacuum level puts them."}, "search": ["the learned potential PET-MAD, with D3's dispersion, relaxed 32 placings, and has a work of separation of 3.42 J/m² for this one", "LiAlSi ends, before relaxing and in one cell of its face, in LiAlSi, LiAlSi at 2.1 Å", "RuAl ends, before relaxing and in one cell of its face, in RuAl, RuAl at 2.1 Å"], "other_endings": [], "bonding": "shortest distance across 2.46 Å (Ru–Al, the film's atom first); contacts within 1.17 times their covalent radii and 0.7 Å of both atoms' shortest: Ru–Al 8.1 per nm² at 2.46 Å, Ru–Li 8.1 per nm² at 2.51–2.61 Å, Al–Si 8.1 per nm² at 2.53–2.61 Å, Ru–Si 8.1 per nm² at 2.74 Å", "structure": {"cell_A": [[4.178, 0.0, 0.0], [0.0, 5.909, 0.0], [0.0, 0.0, 48.0]], "symbols": "Li Al Si Li Al Si Li Al Si Li Al Si Li Al Si Li Al Si Li Al Si Li Al Si Li Al Si Li Al Si Li Al Si Ru Al Ru Al Ru Al Ru Al Ru Al Ru Al Ru Al Ru Al Ru Al Ru Al Ru Al Ru Al", "substrate_atoms": 33, "positions_from_the_learned_potential_A": [[0.0, 0.16, 7.12], [0.0, 3.34, 7.9], [2.09, 4.47, 7.37], [2.09, 2.92, 9.57], [2.09, 5.86, 9.47], [0.0, 1.43, 9.5], [0.0, 0.01, 11.61], [0.0, 2.97, 11.59], [2.09, 4.44, 11.62], [2.09, 2.95, 13.68], [2.09, 0.0, 13.68], [0.0, 1.48, 13.68], [4.18, 5.91, 15.77], [0.0, 2.95, 15.77], [2.09, 4.43, 15.77], [2.09, 2.95, 17.86], [2.09, 0.0, 17.86], [0.0, 1.48, 17.86], [0.0, 0.0, 19.95], [4.18, 2.95, 19.95], [2.09, 4.43, 19.95], [2.09, 2.95, 22.04], [2.09, 5.91, 22.04], [4.18, 1.48, 22.04], [4.17, 5.89, 24.11], [4.18, 2.96, 24.1], [2.09, 4.43, 24.11], [2.09, 2.98, 26.23], [2.09, 0.0, 26.22], [4.17, 1.49, 26.14], [4.18, 0.09, 28.19], [0.0, 2.73, 28.34], [2.09, 4.44, 28.34], [2.07, 1.45, 40.88], [4.16, 2.93, 40.85], [4.16, 1.45, 38.77], [2.07, 2.93, 38.8], [2.07, 1.45, 36.68], [4.16, 2.93, 36.67], [4.16, 1.45, 34.57], [2.07, 2.94, 34.57], [2.07, 1.45, 32.5], [4.16, 2.96, 32.44], [4.17, 1.46, 30.42], [2.08, 2.87, 30.43], [2.07, 4.4, 40.88], [4.16, 5.88, 40.85], [4.16, 4.4, 38.77], [2.07, 5.88, 38.8], [2.07, 4.4, 36.68], [4.16, 5.88, 36.67], [4.16, 4.4, 34.56], [2.07, 5.87, 34.57], [2.07, 4.41, 32.43], [4.16, 5.85, 32.46], [4.16, 4.42, 30.1], [2.08, 0.03, 30.39]], "relaxed_positions_A": [[0.0, 0.16, 7.12], [0.0, 3.34, 7.9], [2.09, 4.47, 7.37], [2.09, 2.92, 9.57], [2.09, 5.86, 9.47], [0.0, 1.43, 9.5], [0.0, 0.01, 11.61], [0.0, 2.97, 11.59], [2.09, 4.44, 11.62], [2.09, 2.95, 13.68], [2.09, 0.0, 13.68], [0.0, 1.48, 13.68], [4.18, 5.91, 15.77], [0.0, 2.95, 15.77], [2.09, 4.43, 15.77], [2.09, 2.95, 17.86], [2.09, 0.0, 17.86], [0.0, 1.48, 17.86], [0.0, 0.0, 19.95], [4.18, 2.95, 19.95], [2.09, 4.43, 19.95], [2.09, 2.95, 22.04], [2.09, 5.91, 22.04], [4.18, 1.48, 22.04], [4.18, 5.91, 24.11], [4.18, 2.97, 24.11], [2.09, 4.44, 24.14], [2.08, 2.98, 26.24], [2.08, 0.02, 26.24], [4.17, 1.5, 26.17], [4.17, 0.07, 28.21], [-0.0, 2.74, 28.36], [2.08, 4.43, 28.38], [2.08, 1.43, 40.92], [4.17, 2.91, 40.88], [4.17, 1.43, 38.8], [2.08, 2.91, 38.83], [2.08, 1.43, 36.71], [4.17, 2.91, 36.7], [4.17, 1.43, 34.59], [2.08, 2.91, 34.6], [2.08, 1.43, 32.53], [4.17, 2.94, 32.45], [4.17, 1.43, 30.44], [2.08, 2.85, 30.46], [2.08, 4.38, 40.92], [4.17, 5.86, 40.88], [4.17, 4.38, 38.8], [2.08, 5.86, 38.83], [2.08, 4.38, 36.71], [4.17, 5.86, 36.7], [4.17, 4.38, 34.59], [2.08, 5.85, 34.6], [2.08, 4.38, 32.45], [4.17, 5.82, 32.5], [4.17, 4.41, 30.16], [2.08, 0.01, 30.43]], "largest_force_eV_per_A": 0.014}, "run_times": ["structure search with the learned potential PET-MAD and D3 (57 atoms): 72 s on 16 vCPUs (AMD EPYC).", "r²SCAN+rVV10 potentials and edges of a bulk crystal in our DFT code (3 atoms): 9 s on 16 vCPUs (Intel Xeon).", "HSE06 band edges of a bulk crystal in our DFT code (3 atoms): 5 s on 16 vCPUs (AMD EPYC).", "r²SCAN+rVV10 relaxation of a slab in our DFT code, 3 runs (24 to 57 atoms): 44 to 101 s each on 16 vCPUs (Intel Xeon).", "r²SCAN+rVV10 single point of a slab in our DFT code, 3 runs (24 to 57 atoms): 14 to 80 s each on 16 vCPUs (AMD EPYC, Intel Xeon)."]}